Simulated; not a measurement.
{"material": "Fm-3m Cu(111) on Fddd RuAl₂(111)", "family": "metals on semiconductors and insulators", "design": {"substrate": "RuAl2", "film": "Cu", "fit": 1}, "method": "One abrupt interface between two stoichiometric slabs in vacuum, at 0 K, with the film strained to the substrate. Indices are on the axes of each space group's standard setting. Each crystal was relaxed beforehand in r²SCAN+rVV10 in VASP. The learned potential PET-MAD ranked its faces and endings, and with D3 chose the arrangement, and but for magnetic metals and some other magnets set the film's thinning and inner displacements and each slab's far face, which DFT holds as they are. r²SCAN+rVV10 in our DFT code (PAW, 480 eV, dipole correction) relaxed up to 6 Å on each side of the interface, and the same atoms of each slab alone, for up to three pairs of endings. The values are those of the pair with the highest work of separation less the cost of its two cuts, which is the potential's less what the bare slabs gain in DFT. Band edges are those of the unstrained bulk crystals in HSE06, plus any spin–orbit shift from r²SCAN in VASP, lined up by the atoms' potentials in each slab's middle, and followed to the interface along any field there.", "check_against_measurements": {"summary": "The barriers were compared with published measurements on 249 pairs, whatever face was measured and with a pair's two barriers related by its measured gap, and were 0.45 eV off for electrons and 0.53 for holes (root mean square), with the largest misses on wide gaps. Their differences between two substrates under one metal beat predicting none, though for electrons only narrowly without the gaps of over 5 eV, but those between two metals on one substrate didn't: they were 0.44 eV off against 0.38, though 70% of those measured at 0.2 eV or more had the right sign. The works were compared with those of 62 pairs, mostly from liquid drops on ceramics or glass and then raised by 28% (the median by which the solid metals' calculated surface energies exceed their liquids' measured surface tensions), and were 0.76 J/m² too high on average, most of all on nitrides, SiC and diamond, and their differences were worse than predicting none (1.04 against 0.54 J/m²). The dipole is unchecked. Where two metals' barriers were calculated to differ by 0.65 eV or more, the measured difference was typically a third of that, so a ranking of metals is the calculation's, and may not hold in real contacts. The 25 electron barriers that were calculated at 0.6 eV or less, with 1.5 eV or more for holes, were 0.5 eV too low on average. About a fifth of the library was added after this comparison: most of its magnets, ordered alloys and semimetals, every crystal of over 24 atoms, and those with Pr, Nd or a noble gas. Eleven electron barriers with those metals, seven of them Cr's, were then 0.77 eV off, or 0.43 without Cr on BN, which was 2.2 eV too low. Three more were stopped unfinished.", "properties": {"electron barrier": {"bar": "missed, with an error in a change of substrate of 0.63 eV, against a bar of 0.40 and 1.31 for predicting no change", "least_change_taken_as_resolved": "0.65 eV"}, "hole barrier": {"bar": "missed, with an error in a change of substrate of 0.80 eV, against a bar of 0.40 and 1.71 for predicting no change", "least_change_taken_as_resolved": "0.8 eV"}}, "failed": {"a barrier's change between two metals on one substrate": "an error of 0.44 eV, against a bar of 0.40 and 0.38 for predicting no change", "work of separation": "an error in a change of 1.04 J/m², against a bar of 0.45 and 0.54 for predicting no change"}}, "warnings": ["Nothing tests how far the two crystals would react in time, or whether this interface could be grown. Other faces, endings or oxygen contents can give very different values."], "caution": "Some of these results are doubtful; see the notes after them.", "substrate": {"formula": "RuAl2", "space_group": "Fddd", "lattice_lengths_A": [4.699, 7.963, 8.772], "face": "(111)", "cells_in_the_ending": 1, "outer_planes_before_relaxing": "Al, RuAl at 1.1 Å, RuAl at 2.3 Å", "on_the_relaxed_bare_face": "each element's outermost atom lies at a depth of 0.0 Å for Al and 1.1 Å for Ru", "hse06_gap_eV": 0.59, "r2scan_rvv10_gap_without_spin_orbit_coupling_eV": 0.18, "spin_orbit_coupling_included": true, "bare_ionisation_energy_eV": 4.04, "bare_electron_affinity_eV": 3.45}, "film": {"formula": "Cu", "space_group": "Fm-3m", "lattice_lengths_A": [3.569, 3.569, 3.569], "face": "(111)", "cells_in_the_ending": 1, "outer_planes_before_relaxing": "Cu, Cu at 2.1 Å", "note": "The lattice lengths are the unstrained crystal's, and the bare levels the strained film's.", "bare_work_function_eV": 4.9}, "fit": "8 cells of Cu(111) on 2 of RuAl₂(111), with [10-1] along [10-1], in 44.7 Å² and 120 atoms; the film is strained by +3.2% and −1.9% in the plane and −0.1% along its normal", "values": {"electron_barrier_eV": 0.9, "hole_barrier_eV": -0.31, "work_of_separation_J_per_m2": 2.95, "shortest_distance_across_A": 2.29, "interface_dipole_eV": 0.55}, "standard_errors": {"electron_barrier_eV": 0.31, "hole_barrier_eV": 0.31, "interface_dipole_eV": 0.31}, "definitions": {"electron_barrier_eV": "The substrate's conduction edge less the Fermi level.", "hole_barrier_eV": "The Fermi level less the substrate's valence edge.", "work_of_separation_J_per_m2": "The energy to part the interface into two relaxed slabs, with the film still strained.", "shortest_distance_across_A": "The shortest distance between an atom of the substrate and one of the film.", "interface_dipole_eV": "How far joining raises the film's levels against the substrate's, from where a common vacuum level puts them.", "standard_errors": "Rough allowances for tied endings, a field in a slab, charge in r²SCAN's bands or a semimetal's gap on the k-mesh. They aren't statistical, and leave out the method's own error."}, "search": ["the learned potential PET-MAD, with D3's dispersion, relaxed 32 placings, and has a work of separation of 3.31 J/m² for this one", "RuAl₂ ends, before relaxing and in one cell of its face, in Al, RuAl at 1.1 Å, RuAl at 2.3 Å"], "other_endings": [], "bonding": "shortest distance across 2.29 Å (Cu–Al, the film's atom first); contacts within 1.17 times their covalent radii and 0.7 Å of both atoms' shortest: Cu–Al 35.8 per nm² at 2.29–2.77 Å, Cu–Ru 9.0 per nm² at 2.68–2.93 Å", "structure": {"cell_A": [[1.194, 4.83, 0.0], [-9.246, 0.0, 0.0], [0.0, 0.0, 48.0]], "symbols": "Al Al Ru Ru Al Al Al Al Ru Ru Al Al Al Al Ru Ru Al Al Al Al Ru Ru Al Al Al Al Ru Ru Al Al Al Al Ru Ru Al Al Al Al Ru Ru Al Al Al Al Ru Ru Al Al Al Al Ru Ru Al Al Al Al Ru Ru Al Al Al Al Ru Ru Al Al Al Al Ru Ru Al Al Cu Cu Cu Cu Cu Cu Cu Cu Cu Cu Cu Cu Cu Cu Cu Cu Cu Cu Cu Cu Cu Cu Cu Cu Cu Cu Cu Cu Cu Cu Cu Cu Cu Cu Cu Cu Cu Cu Cu Cu Cu Cu Cu Cu Cu Cu Cu Cu", "substrate_atoms": 72, "positions_from_the_learned_potential_A": [[-1.94, 2.94, 7.42], [-0.63, 0.2, 8.05], [0.34, 2.54, 8.47], [-1.95, 4.47, 9.44], [-1.96, 1.86, 9.69], [0.33, 3.95, 10.55], [-4.25, 1.38, 10.92], [-1.95, 3.36, 11.82], [-2.0, 0.81, 12.16], [0.31, 2.8, 13.05], [-4.37, 0.25, 13.34], [-2.06, 2.24, 14.26], [-0.83, 4.5, 14.6], [0.29, 1.66, 15.52], [-3.2, 3.94, 15.81], [-2.08, 1.1, 16.72], [-0.94, 3.38, 17.02], [-4.45, 0.55, 17.93], [-3.22, 2.81, 18.27], [-0.91, 4.8, 19.19], [-0.96, 2.25, 19.48], [-3.27, 4.24, 20.4], [-3.33, 1.69, 20.69], [-1.02, 3.68, 21.61], [-0.99, 1.11, 21.95], [-3.3, 3.1, 22.86], [-3.35, 0.55, 23.16], [-1.04, 2.54, 24.05], [0.1, 4.83, 24.4], [-3.41, 1.95, 25.28], [-2.18, 4.2, 25.66], [-1.08, 1.49, 26.54], [0.1, 3.72, 26.73], [-3.38, 0.86, 27.72], [-2.32, 3.17, 28.21], [-1.15, 0.22, 28.77], [-6.56, 2.94, 7.42], [-5.25, 0.2, 8.05], [-4.29, 2.54, 8.47], [-6.57, 4.47, 9.44], [-6.59, 1.86, 9.69], [-4.29, 3.95, 10.55], [-8.88, 1.38, 10.92], [-6.57, 3.36, 11.82], [-6.62, 0.81, 12.16], [-4.31, 2.8, 13.05], [-8.99, 0.25, 13.34], [-6.68, 2.24, 14.26], [-5.45, 4.5, 14.6], [-4.34, 1.66, 15.52], [-7.82, 3.94, 15.81], [-6.7, 1.1, 16.72], [-5.56, 3.38, 17.02], [-9.07, 0.55, 17.93], [-7.84, 2.81, 18.27], [-5.53, 4.8, 19.19], [-5.59, 2.25, 19.48], [-7.9, 4.24, 20.4], [-7.95, 1.69, 20.69], [-5.64, 3.68, 21.61], [-5.61, 1.11, 21.95], [-7.92, 3.1, 22.86], [-7.97, 0.55, 23.16], [-5.67, 2.54, 24.05], [-4.52, 4.83, 24.39], [-8.06, 1.95, 25.28], [-6.81, 4.2, 25.68], [-5.73, 1.52, 26.49], [-4.51, 3.71, 26.76], [-8.02, 0.84, 27.71], [-7.0, 3.17, 28.28], [-5.76, 0.37, 28.69], [-2.85, 0.05, 40.58], [-3.31, 1.44, 38.56], [-1.9, 1.03, 36.54], [-1.79, 4.81, 34.53], [-3.47, 1.35, 32.55], [-2.37, 1.56, 30.37], [-4.71, 1.86, 40.58], [-5.17, 3.25, 38.56], [-3.77, 2.84, 36.54], [-4.86, 1.79, 34.51], [-5.3, 3.08, 32.37], [-4.46, 2.66, 29.44], [-2.25, 2.47, 40.58], [-2.71, 3.86, 38.56], [-1.31, 3.44, 36.54], [-2.37, 2.39, 34.51], [-2.87, 3.72, 32.46], [-1.38, 3.77, 30.43], [-4.11, 4.28, 40.58], [-5.77, 0.84, 38.56], [-4.37, 0.42, 36.54], [-4.24, 4.18, 34.5], [-5.95, 0.68, 32.51], [-4.5, 0.36, 30.6], [-7.17, 1.26, 40.58], [-7.63, 2.65, 38.56], [-6.23, 2.24, 36.54], [-7.3, 1.2, 34.54], [-7.78, 2.57, 32.54], [-6.59, 1.96, 30.47], [-6.57, 3.67, 40.58], [-8.23, 0.23, 38.56], [-5.63, 4.65, 36.54], [-6.68, 3.62, 34.49], [-8.38, 0.2, 32.5], [-5.93, 4.41, 30.44], [-0.39, 0.65, 40.58], [-0.85, 2.05, 38.56], [-8.69, 1.63, 36.54], [-0.51, 0.64, 34.51], [-0.99, 2.09, 32.41], [0.24, 1.56, 30.32], [0.21, 3.07, 40.58], [-0.25, 4.46, 38.56], [-8.09, 4.05, 36.54], [0.08, 3.05, 34.51], [-0.39, 4.52, 32.49], [-8.21, 3.87, 30.57]], "relaxed_positions_A": [[-1.94, 2.94, 7.42], [-0.63, 0.2, 8.05], [0.34, 2.54, 8.47], [-1.95, 4.47, 9.44], [-1.96, 1.86, 9.69], [0.33, 3.95, 10.55], [-4.25, 1.38, 10.92], [-1.95, 3.36, 11.82], [-2.0, 0.81, 12.16], [0.31, 2.8, 13.05], [-4.37, 0.25, 13.34], [-2.06, 2.24, 14.26], [-0.83, 4.5, 14.6], [0.29, 1.66, 15.52], [-3.2, 3.94, 15.81], [-2.08, 1.1, 16.72], [-0.94, 3.38, 17.02], [-4.45, 0.55, 17.93], [-3.22, 2.81, 18.27], [-0.91, 4.8, 19.19], [-0.96, 2.25, 19.48], [-3.27, 4.24, 20.4], [-3.33, 1.69, 20.69], [-1.02, 3.68, 21.61], [-0.99, 1.11, 21.95], [-3.3, 3.1, 22.86], [-3.35, 0.55, 23.16], [-1.04, 2.54, 24.06], [0.11, 4.83, 24.38], [-3.41, 1.97, 25.27], [-2.17, 4.22, 25.64], [-1.07, 1.49, 26.52], [0.11, 3.73, 26.76], [-3.37, 0.87, 27.74], [-2.29, 3.18, 28.17], [-1.14, 0.29, 28.77], [-6.56, 2.94, 7.42], [-5.25, 0.2, 8.05], [-4.29, 2.54, 8.47], [-6.57, 4.47, 9.44], [-6.59, 1.86, 9.69], [-4.29, 3.95, 10.55], [-8.88, 1.38, 10.92], [-6.57, 3.36, 11.82], [-6.62, 0.81, 12.16], [-4.31, 2.8, 13.05], [-8.99, 0.25, 13.34], [-6.68, 2.24, 14.26], [-5.45, 4.5, 14.6], [-4.34, 1.66, 15.52], [-7.82, 3.94, 15.81], [-6.7, 1.1, 16.72], [-5.56, 3.38, 17.02], [-9.07, 0.55, 17.93], [-7.84, 2.81, 18.27], [-5.53, 4.8, 19.19], [-5.59, 2.25, 19.48], [-7.9, 4.24, 20.4], [-7.95, 1.69, 20.69], [-5.64, 3.68, 21.61], [-5.61, 1.11, 21.95], [-7.92, 3.1, 22.86], [-7.97, 0.55, 23.16], [-5.66, 2.55, 24.07], [-4.52, 4.83, 24.38], [-8.05, 1.97, 25.28], [-6.79, 4.22, 25.67], [-5.73, 1.53, 26.49], [-4.5, 3.72, 26.76], [-8.02, 0.87, 27.74], [-6.97, 3.2, 28.26], [-5.74, 0.38, 28.7], [-2.84, 0.02, 40.63], [-3.3, 1.41, 38.62], [-1.9, 1.0, 36.59], [-1.79, 4.79, 34.57], [-3.46, 1.35, 32.59], [-2.38, 1.63, 30.39], [-4.7, 1.83, 40.63], [-5.17, 3.22, 38.62], [-3.76, 2.81, 36.59], [-4.86, 1.79, 34.56], [-5.29, 3.09, 32.39], [-4.48, 2.69, 29.36], [-2.24, 2.43, 40.63], [-2.71, 3.82, 38.62], [-1.3, 3.41, 36.59], [-2.37, 2.39, 34.55], [-2.87, 3.74, 32.47], [-1.42, 3.87, 30.42], [-4.11, 4.24, 40.63], [-5.76, 0.8, 38.62], [-4.36, 0.39, 36.59], [-4.24, 4.17, 34.54], [-5.97, 0.7, 32.56], [-4.53, 0.46, 30.64], [-7.17, 1.23, 40.63], [-7.63, 2.62, 38.62], [-6.22, 2.2, 36.59], [-7.31, 1.2, 34.57], [-7.79, 2.57, 32.55], [-6.58, 1.98, 30.48], [-6.57, 3.64, 40.63], [-8.23, 0.2, 38.62], [-5.63, 4.62, 36.59], [-6.69, 3.61, 34.52], [-8.4, 0.2, 32.51], [-5.94, 4.43, 30.46], [-0.38, 0.62, 40.63], [-0.84, 2.01, 38.62], [-8.68, 1.6, 36.59], [-0.52, 0.62, 34.54], [-1.0, 2.09, 32.42], [0.24, 1.56, 30.36], [0.22, 3.04, 40.63], [-0.25, 4.43, 38.62], [-8.09, 4.01, 36.59], [0.08, 3.03, 34.55], [-0.4, 4.51, 32.51], [-8.24, 3.87, 30.57]], "largest_force_eV_per_A": 0.023}, "notes_on_the_results": {"known_limit": "Against measurements of liquid metals on crystals with a gap, this method's works of separation did worse than predicting no change. They are those of ideal, clean faces, and can be many times the measured ones, above all on diamond, SiC and nitrides. ", "warnings": ["Alone, the slab of RuAl₂ has states deep in its gap, as a face that isn't fully reconstructed does. Its bare levels, the dipole and the work may therefore be far from a real surface's, and so may the line-up where the crystals hardly bond.", "The Fermi level has reached r²SCAN's own valence band, whose carriers hold it back, so the barriers are less sure. The edges are read just behind the relaxed atoms.", "A negative barrier's size isn't reliable, since the edges were corrected after the charge had settled, and the k-mesh misses the band's extremum. It means that there is little or no barrier, and that the other is about the gap.", "The joined cell has rearranged, moving an atom of Cu in Cu by 1.3 Å, and another search could end elsewhere."]}, "run_times": ["structure search with the learned potential PET-MAD and D3 (120 atoms): 206 s on 16 vCPUs (AMD EPYC).", "r²SCAN+rVV10 potentials and edges of a bulk crystal in our DFT code (6 atoms): 6 s on 16 vCPUs (AMD EPYC).", "HSE06 band edges of a bulk crystal in our DFT code (6 atoms): 12 s on 16 vCPUs (Intel Xeon).", "r²SCAN+rVV10 relaxation of a slab in our DFT code, 3 runs (48 to 120 atoms): 48 to 365 s each on 16 vCPUs (AMD EPYC, Intel Xeon).", "r²SCAN+rVV10 single point of a slab in our DFT code, 3 runs (48 to 120 atoms): 67 to 418 s each on 16 vCPUs (AMD EPYC, Intel Xeon)."]}